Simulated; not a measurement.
{"series": "Adsorption of ethyl compounds, EtX, on amorphous HfO₂ with 6.7 F per nm²", "what_changes": "the head group X", "about": "These values are gathered from the members' own records, and the series may have further members that aren't given here. A pair of members is compared in the methods that have both. The methods disagree on it if two put it in opposite orders, each by more than any stated margin, and it's otherwise too close to tell if one is within that margin. Signs are counted likewise. A percentage is null where the mean size is within the margin. Agreement between methods doesn't show that they're right.", "quantities": [{"quantity": "adsorption energy, in eV", "methods_and_checks": ["Plane-wave PAW DFT, with one adsorbate in a periodic slab's cell. A learned potential proposed the poses, r²SCAN+rVV10 relaxed the best, and the other functionals took its lowest structure, which they relaxed again on metals and left as it was elsewhere, so another form may be lower in them. Each value is for the lowest structure found in which the adsorbate stays whole, counted from the clean slab and the free adsorbate, and is negative for binding. A member that reacted in every start, or in effect in its lowest structure, is missing. Reactions weren't searched for and no barrier was calculated, so a member with no remark on a lower product may be only metastable too. Members can also differ in their cell, as each one's coverage shows, and unlike surfaces in their slab's thickness and in how fully they're ended."], "members": [{"member": "C2H6", "note": "0.8 per nm²; H partly bonded to the surface's Hf at 2.59 Å, reaching below the outermost atoms; counted from a metastable form of the clean slab; its class is unchecked against measurements", "r²SCAN+rVV10": -0.48, "rev-vdW-DF2": -0.37, "RPBE-D3": -0.43, "HSE06-D3": -0.52, "ωB97M-V": -0.51}, {"member": "EtOH", "note": "0.8 per nm²; O bonded to the surface's Hf at 2.20 Å, hydrogen-bonded, with 1 Hf–F bond of the slab opened, reaching below the outermost atoms; counted from a metastable form of the clean slab; its class is unchecked against measurements", "r²SCAN+rVV10": -1.61, "rev-vdW-DF2": -1.41, "RPBE-D3": -1.31, "HSE06-D3": -1.57, "ωB97M-V": -1.56}, {"member": "EtSH", "note": "0.8 per nm²; S bonded to the surface's Hf at 2.77 Å; counted from a metastable form of the clean slab; its class is unchecked against measurements", "r²SCAN+rVV10": -1.18, "rev-vdW-DF2": -1.02, "RPBE-D3": -1.0, "HSE06-D3": -1.21, "ωB97M-V": -1.12}], "agreement": {"margin": 0.05, "all methods": {"on_each_member's_sign": {"agree": 3, "disagree": 0}, "on_each_pair's_order": {"agree": 3, "disagree": 0}}, "rev-vdW-DF2 against r²SCAN+rVV10": {"on_each_member's_sign": {"agree": 3, "disagree": 0}, "on_each_pair's_order": {"agree": 3, "disagree": 0}, "mean_difference": 0.157, "mean_absolute_difference_as_percent_of_the_mean_size": 14.4, "mean_absolute_difference_in_changes_between_members_as_percent_of_their_mean_size": 8.0}, "RPBE-D3 against r²SCAN+rVV10": {"on_each_member's_sign": {"agree": 3, "disagree": 0}, "on_each_pair's_order": {"agree": 3, "disagree": 0}, "mean_difference": 0.177, "mean_absolute_difference_as_percent_of_the_mean_size": 16.2, "mean_absolute_difference_in_changes_between_members_as_percent_of_their_mean_size": 22.1}, "HSE06-D3 against r²SCAN+rVV10": {"on_each_member's_sign": {"agree": 3, "disagree": 0}, "on_each_pair's_order": {"agree": 3, "disagree": 0}, "mean_difference": -0.01, "mean_absolute_difference_as_percent_of_the_mean_size": 3.4, "mean_absolute_difference_in_changes_between_members_as_percent_of_their_mean_size": 7.1}, "ωB97M-V against r²SCAN+rVV10": {"on_each_member's_sign": {"agree": 3, "disagree": 0}, "on_each_pair's_order": {"agree": 3, "disagree": 0}, "mean_difference": 0.0267, "mean_absolute_difference_as_percent_of_the_mean_size": 4.3, "mean_absolute_difference_in_changes_between_members_as_percent_of_their_mean_size": 8.0}}}]}